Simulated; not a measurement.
{"formula": "Fr2KYBr6", "space_group": "Fm-3m", "property": "Bader charges", "method": {"name": "r²SCAN+rVV10, with Bader's analysis of the density", "program": "our DFT code", "known_error": "In our tests on over 100 crystals, our DFT code's and VASP's mean charges of an element differed by 0.01 e in the median, and by about 0.3 e at most, in perchlorates, where our DFT code's match a calculation with all the electrons."}, "notes": ["A Bader charge is not an oxidation state: in a salt it's usually smaller, and in an alloy it also counts how the atoms share the space.", "Our own script averages the atoms' charges, and gives any maximum of the density on a bond between two like atoms of a non-metal or metalloid to those atoms.", "The values leave out spin–orbit coupling.", "The remaining notes are on the crystal's structure and ground state.", "Nearly all the compounds of Fr from which the hull is built are copies of like elements' compounds, so a missing competing phase is likelier than usual.", "The gap of a halide in r²SCAN+rVV10 is typically 25 to 35% too narrow, by our tests."], "values": {"mean_charges_e": {"Fr": 0.89, "K": 0.82, "Y": 2.09, "Br": -0.78}, "mean_basin_volumes_Å3": {"Fr": 48.5, "K": 19.2, "Y": 14.3, "Br": 43.8}}, "structure": {"cell": {"a": 11.661}, "sites": [["Fr", "8c", 0.25, 0.25, 0.25], ["K", "4a", 0, 0, 0], ["Y", "4b", 0.5, 0.5, 0.5], ["Br", "24e", 0.2627, 0, 0]], "relaxed_in": "r²SCAN+rVV10", "starting_structure": "a guess, made by putting other elements into another crystal's structure, with its cell estimated from like compounds, by learned potentials and a fit to DFT's volumes"}, "ground_state": {"method": "r²SCAN+rVV10", "program": "our DFT code", "energy_above_hull_meV_per_atom": 4, "magnetic_order": "none"}, "run_times": {"this_property": ["Our DFT code, r²SCAN+rVV10 single point with Bader charges (10 atoms, 5×5×5 k-mesh): 31 s on 4 vCPUs (Intel Xeon)."]}}